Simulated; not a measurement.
{"property": "how strain changes a point defect's energies", "host": "wurtzite AlN", "formula": "AlN", "defect": "Y on a site of Al paired with Zr on a site of Al", "symbol": "Y_Al–Zr_Al", "method": "Plane-wave PAW DFT, in a supercell of 300 sites with one k-point at Γ, Gaussian smearing of 0.01 eV and no symmetry, at 0 K and without vibrations, dispersion or spin–orbit coupling. Each charge starts from its own lowest site, structure and spin, which a search of many sites, rebonded shapes and random moves had found in r²SCAN and HSE06, without strain and with an older build. HSE06 relaxed the atoms to 0.005 eV/Å without strain, and to 0.01 at each strain of the series. DD-r²SCAN and r²SCAN each moved the atoms again, without strain. Each method has its own lattice and elastic constants, and its cutoff's middle is 510 eV in HSE06, 570 eV in DD-r²SCAN and 570 eV in r²SCAN. DD-r²SCAN is a dielectric-dependent global hybrid on r²SCAN, whose 23.6% of exact exchange is the inverse of r²SCAN's optical permittivity. G₀W₀ gives only the slope of the host's gap, on r²SCAN's orbitals and lattice and among 6×6×2 k-points, and warned that its gap or screening isn't converged. Each relaxed cell was searched for lower electronic states, with an open shell's net spin held. A strained one starts from the unstrained structure and magnetic order, so another form may come lower under strain. Dipoles come from the stress less the perfect supercell's, averaged over the defect's own symmetry. Charged formation energies have Kumagai and Oba's correction, with r²SCAN's static permittivity and its slope in the strain. Their dipoles take the band edge's own slope, in place of the program's estimated offset.", "known_error": "Against measurements, and as a share of their mean size, HSE06 missed the volumes of 12 dopants in Si, Ge, GaAs and diamond by 20% on average, the pressure shifts of 16 levels in Si, Ge, GaAs and InP by 19%, and the traceless dipoles of 6 defects in Si and diamond by 26%, with every clear sign right. Most of those levels' shifts are largely the band's own. No other host was checked, and so no oxide or nitride.", "definitions": "Strain and stress are positive in tension. The conventional cell's a lies along x and its b in the plane of x and y, and tensors are listed as xx, yy, zz, yz, xz and xy. The elastic dipole is minus the formation energy's slope in the strain, with the atoms' chemical potentials fixed. The relaxation volume is that energy's slope in the pressure, where 1 Å³ is 6.24 meV/GPa. It's the crystal's change of volume at a fixed number of sites. An atom's listed neighbours are only its nearest, and may leave out bonds that are over about a tenth longer. A charged defect's values depend on where its electrons go, and have the Fermi level tied to the valence band's top unless they name the conduction band. Where a strain splits either edge, dipoles and slopes take its mean, while the series takes the highest valence state and the lowest conduction one. Under biaxial strain the crystal is a film on the named plane with a free face, and under uniaxial stress a bar along the named direction with free sides, both by linear elasticity. Slopes are for the printed orientation under each equivalent plane or direction. The series takes at each sign the one that lowers the energy most, as if the defect could turn. Each charge is oriented and turned by itself, so the difference of two charges' printed slopes needn't be a level's. The values hold only for the printed form and its copies under the host's symmetry. Any form on an unlike site or along an unlike bond (basal instead of along c, or the reverse) wasn't strained, though it can lie close in energy and have slopes of the other sign.", "notes": [], "host_crystal": {"space_group": "P6_3mc", "a_b_c_Å": {"HSE06": [3.105, 3.105, 4.968], "DD-r²SCAN": [3.094, 3.094, 4.951], "r²SCAN": [3.107, 3.107, 4.979]}, "volume_per_atom_Å3": {"HSE06": 10.37, "DD-r²SCAN": 10.26, "r²SCAN": 10.41}, "bulk_modulus_GPa": {"HSE06": 212, "DD-r²SCAN": 220, "r²SCAN": 210}, "elastic_constants_in_HSE06_GPa": {"C11": 406, "C12": 140, "C13": 110, "C33": 381, "C44": 123, "C66": 133}, "band_gap_eV": {"HSE06": 5.62, "DD-r²SCAN": 6.79, "r²SCAN": 4.91}, "gap_under_pressure_meV_per_GPa": {"HSE06": 43.7, "DD-r²SCAN": 43.8, "r²SCAN": 42.1, "G₀W₀": 47.5}, "dipole_to_add_per_unit_charge_for_the_conduction_band_in_HSE06_eV": [12.2, 12.2, 4.4, 0.0, 0.0, 0.0]}, "states": [{"charge": 1, "net_spin_μB": 0, "structure_in_HSE06": {"point_group_within_0.1_Å": "m", "in_words": "One Y has 4 N at 2.15 to 2.19 Å, and lies on a site of Al, which in the perfect crystal has 4 neighbours at a mean 1.89 Å. One Zr has 4 N at 2.02 to 2.06 Å, and lies 0.20 Å from a site of Al, which in the perfect crystal has 4 neighbours at a mean 1.89 Å.", "nearest_atoms_Å": ["Zr 0.82 0.47 -1.33", "Y -0.82 -0.47 1.33", "N 0.99 0.57 0.69", "N 2.50 -0.56 -1.80", "N 0.77 2.44 -1.80", "N -0.94 -0.54 -1.69", "N -2.58 0.57 0.67", "N -0.79 -2.52 0.67", "N -0.79 -0.46 3.51"]}, "Bader_charges_and_volumes_in_HSE06": "Y +1.99 e and 12.7 Å³; Zr +2.33 e and 11.1 Å³; the perfect host's Al +2.48 e and 3.7 Å³; the perfect host's N -2.48 e and 17.0 Å³", "elastic_dipole_eV": {"HSE06": [28.4, 28.6, 25.3, -0.1, -0.1, -0.2], "DD-r²SCAN": [29.9, 30.1, 26.5, 0.0, -0.1, -0.2], "r²SCAN": [28.6, 28.8, 26.0, 0.0, 0.0, -0.1]}, "relaxation_volume_Å3": {"HSE06": 20.6, "DD-r²SCAN": 20.8, "r²SCAN": 21.2}, "relaxation_volume_with_the_Fermi_level_at_the_conduction_band_Å3": {"HSE06": 27.6, "DD-r²SCAN": 27.9, "r²SCAN": 27.9}, "slopes_of_the_formation_energy": {"meV_per_%_of_biaxial_strain": {"(0 0 1)": {"HSE06": -423, "DD-r²SCAN": -451, "r²SCAN": -431}}, "meV_per_%_of_strain_under_uniaxial_stress": {"[1 0 0], [1 1 0]": {"HSE06": -149, "DD-r²SCAN": -159, "r²SCAN": -153}, "[0 1 0]": {"HSE06": -152, "DD-r²SCAN": -164, "r²SCAN": -156}}}}, {"charge": 0, "net_spin_μB": 1, "structure_in_HSE06": {"point_group_within_0.04_Å": "m", "in_words": "One Zr has 4 N at 2.05 to 2.15 Å and 2 Al at 2.95 Å, and lies 0.23 Å from a site of Al, which in the perfect crystal has 4 neighbours at a mean 1.89 Å. One Y has 4 N at 2.16 to 2.23 Å and 2 Al at 3.07 Å, and lies 0.16 Å from a site of Al, which in the perfect crystal has 4 neighbours at a mean 1.89 Å. The host's other largest moves are N by 0.36 Å, N by 0.31 Å and N by 0.31 Å. The largest moments, in μB, are 0.51 on Zr and 0.11 on Y.", "nearest_atoms_Å": ["Y 0.80 0.46 1.27", "Zr -0.80 -0.46 -1.27", "N -0.71 -2.47 -1.71", "N -2.49 0.62 -1.71", "N -1.04 -0.60 0.84", "N 1.04 0.60 -1.64", "N 2.62 -0.58 0.75", "N 0.81 2.56 0.75", "N 0.81 0.47 3.51", "Al -0.73 -2.30 -3.59", "Al -2.35 0.52 -3.59", "Al 2.51 -0.45 -1.11", "Al 0.87 2.40 -1.11"]}, "Bader_charges_and_volumes_in_HSE06": "Zr +2.00 e and 12.5 Å³; Y +1.94 e and 12.8 Å³", "elastic_dipole_eV": {"HSE06": [33.9, 35.5, 18.1, -1.3, -2.2, -1.4], "DD-r²SCAN": [35.8, 37.4, 19.5, -1.5, -2.6, -1.4], "r²SCAN": [34.1, 35.6, 19.0, -1.5, -2.6, -1.3]}, "relaxation_volume_Å3": {"HSE06": 21.5, "DD-r²SCAN": 21.9, "r²SCAN": 22.1}, "slopes_of_the_formation_energy": {"meV_per_%_of_biaxial_strain": {"(0 0 1)": {"HSE06": -589, "DD-r²SCAN": -622, "r²SCAN": -592}}, "meV_per_%_of_strain_under_uniaxial_stress": {"[1 0 0], [1 1 0]": {"HSE06": -199, "DD-r²SCAN": -211, "r²SCAN": -202}, "[0 1 0]": {"HSE06": -230, "DD-r²SCAN": -242, "r²SCAN": -230}}}}, {"charge": -1, "net_spin_μB": 2, "structure_in_HSE06": {"point_group_within_0.04_Å": "m", "in_words": "One Zr has 3 N at 2.10 to 2.11 Å, 1 N at 2.29 Å, 1 Y at 2.89 Å and 2 Al at 2.91 Å, and lies 0.34 Å from a site of Al, which in the perfect crystal has 4 neighbours at a mean 1.89 Å. One Y has 4 N at 2.18 to 2.25 Å, 1 Zr at 2.89 Å and 3 Al at 3.06 Å, and lies on a site of Al, which in the perfect crystal has 4 neighbours at a mean 1.89 Å. The host's other largest moves are N by 0.39 Å, N by 0.35 Å, N by 0.33 Å and N by 0.33 Å. The largest moments, in μB, are 0.88 on Zr and 0.34 on Y.", "nearest_atoms_Å": ["Y 0.79 0.45 -1.12", "Zr -0.79 -0.45 1.12", "N 1.03 0.60 1.11", "N -2.60 0.58 0.80", "N -0.80 -2.54 0.80", "N 0.77 2.55 -1.71", "N 2.59 -0.61 -1.71", "N -1.08 -0.63 -1.65", "N -0.77 -0.45 3.41", "Al -2.46 0.48 -1.07", "Al -0.82 -2.37 -1.06", "Al -0.87 -0.50 -3.51", "Al 0.76 2.32 -3.55", "Al 2.39 -0.50 -3.55"]}, "Bader_charges_and_volumes_in_HSE06": "Zr +1.70 e and 14.0 Å³; Y +1.78 e and 13.1 Å³", "elastic_dipole_eV": {"HSE06": [40.3, 41.1, 12.4, 1.4, 2.4, -0.8], "DD-r²SCAN": [42.5, 43.4, 13.4, 1.5, 2.6, -0.8], "r²SCAN": [40.4, 41.3, 12.9, 1.4, 2.4, -0.7]}, "relaxation_volume_Å3": {"HSE06": 22.7, "DD-r²SCAN": 23.1, "r²SCAN": 23.2}, "relaxation_volume_with_the_Fermi_level_at_the_conduction_band_Å3": {"HSE06": 15.7, "DD-r²SCAN": 16.1, "r²SCAN": 16.5}, "slopes_of_the_formation_energy": {"meV_per_%_of_biaxial_strain": {"(0 0 1)": {"HSE06": -742, "DD-r²SCAN": -784, "r²SCAN": -746}}, "meV_per_%_of_strain_under_uniaxial_stress": {"[1 0 0], [1 1 0]": {"HSE06": -258, "DD-r²SCAN": -274, "r²SCAN": -260}, "[0 1 0]": {"HSE06": -275, "DD-r²SCAN": -290, "r²SCAN": -277}}}}], "levels": [{"transition": "(+1/0)", "above_the_valence_band_eV": {"HSE06": 4.33, "DD-r²SCAN": 4.87, "r²SCAN": 3.79}, "growth_of_its_distance_from_the_valence_band_meV_per_GPa": {"HSE06": 6, "DD-r²SCAN": 7, "r²SCAN": 6}, "growth_of_its_distance_from_the_conduction_band_meV_per_GPa": {"HSE06": 38, "DD-r²SCAN": 37, "r²SCAN": 37}}, {"transition": "(0/-1)", "notes": ["These charges' lowest forms are different centres, on unlike sites, along unlike axes or with their parts exchanged. So this level and its shifts hold only if the defect can move from one to the other."], "above_the_valence_band_eV": {"HSE06": 4.92, "DD-r²SCAN": 5.47, "r²SCAN": 4.31}, "growth_of_its_distance_from_the_valence_band_meV_per_GPa": {"HSE06": 7, "DD-r²SCAN": 8, "r²SCAN": 7}, "growth_of_its_distance_from_the_conduction_band_meV_per_GPa": {"HSE06": 36, "DD-r²SCAN": 36, "r²SCAN": 35}}], "agreement_of_the_methods": "Each of the defect's volumes and slopes has 3 methods. Of the 18 that aren't close to zero, they agree on every sign, and their range is a median 5% of the largest size. They agree on the order of the charges' volumes.", "series_in_HSE06": {"hydrostatic_pressure": {"volume_change_%": [-1.5, 0.0, 1.5], "pressure_GPa": [3.27, 0.0, -3.08], "band_gap_eV": [5.761, 5.623, 5.485], "charge_+1": {"change_in_formation_energy_meV": [415, 0, -403], "the_same_at_the_conduction_band_meV": [553, 0, -540], "mean_distance_from_Y_to_its_4_nearest_N_Å": [2.155, 2.164, 2.173], "mean_distance_from_Zr_to_its_4_nearest_N_Å": [2.028, 2.034, 2.041]}, "charge_0": {"change_in_formation_energy_meV": [433, 0, -421], "mean_distance_from_Zr_to_its_4_nearest_N_Å": [2.092, 2.1, 2.108], "mean_distance_from_Y_to_its_4_nearest_N_Å": [2.174, 2.182, 2.191]}, "charge_-1": {"change_in_formation_energy_meV": [455, 0, -445], "mean_distance_from_Zr_to_its_4_nearest_N_Å": [2.145, 2.154, 2.164], "mean_distance_from_Y_to_its_4_nearest_N_Å": [2.199, 2.208, 2.217]}, "(+1/0)_above_the_valence_band_eV": [4.353, 4.335, 4.316], "(0/-1)_between_different_centres_above_the_valence_band_eV": [4.947, 4.925, 4.901]}, "biaxial_strain_on_(0 0 1)": {"strain_%": [-2.0, -1.0, 0.0, 1.0, 2.0], "stress_GPa": [-10.51, -5.05, 0.0, 4.65, 8.92], "volume_change_per_unit_strain": 1.42, "band_gap_eV": [6.014, 5.84, 5.623, 5.405, 5.189], "rise_of_the_valence_top_beyond_its_mean_slope_meV": [28, -2, 0, -4, -15], "charge_+1": {"change_in_formation_energy_meV": [850, 415, 0, -428, -863], "the_same_at_the_conduction_band_meV": [1242, 633, 0, -646, -1297], "mean_distance_from_Y_to_its_4_nearest_N_Å": [2.144, 2.154, 2.164, 2.175, 2.186], "mean_distance_from_Zr_to_its_4_nearest_N_Å": [2.015, 2.025, 2.034, 2.044, 2.055]}, "charge_0": {"change_in_formation_energy_meV": [1160, 587, 0, -588, -1167], "mean_distance_from_Zr_to_its_4_nearest_N_Å": [2.075, 2.088, 2.1, 2.111, 2.123], "mean_distance_from_Y_to_its_4_nearest_N_Å": [2.161, 2.171, 2.182, 2.195, 2.207]}, "charge_-1": {"change_in_formation_energy_meV": [1464, 748, 0, -733, -1447], "mean_distance_from_Zr_to_its_4_nearest_N_Å": [2.128, 2.142, 2.154, 2.166, 2.178], "mean_distance_from_Y_to_its_4_nearest_N_Å": [2.185, 2.196, 2.208, 2.221, 2.234]}, "(+1/0)_above_the_valence_band_eV": [4.644, 4.506, 4.335, 4.175, 4.031], "(0/-1)_between_different_centres_above_the_valence_band_eV": [5.229, 5.086, 4.925, 4.779, 4.645]}, "uniaxial_stress_along_[1 0 0]_unless_another_is_named": {"strain_%": [-1.0, 0.0, 1.0], "stress_GPa": [-3.53, 0.0, 3.35], "volume_change_per_unit_strain": 0.51, "band_gap_eV": [5.698, 5.623, 5.544], "charge_+1": {"direction": ["[1 0 0]", null, "[0 1 0]"], "change_in_formation_energy_meV": [143, 0, -158], "the_same_at_the_conduction_band_meV": [218, 0, -237], "mean_distance_from_Y_to_its_4_nearest_N_Å": [2.161, 2.164, 2.168], "mean_distance_from_Zr_to_its_4_nearest_N_Å": [2.031, 2.034, 2.038]}, "charge_0": {"direction": ["[1 0 0]", null, "[0 1 0]"], "change_in_formation_energy_meV": [193, 0, -234], "mean_distance_from_Zr_to_its_4_nearest_N_Å": [2.096, 2.1, 2.105], "mean_distance_from_Y_to_its_4_nearest_N_Å": [2.178, 2.182, 2.186]}, "charge_-1": {"direction": ["[1 0 0]", null, "[0 1 0]"], "change_in_formation_energy_meV": [253, 0, -278], "mean_distance_from_Zr_to_its_4_nearest_N_Å": [2.15, 2.154, 2.159], "mean_distance_from_Y_to_its_4_nearest_N_Å": [2.204, 2.208, 2.214]}, "(+1/0)_above_the_valence_band_eV": [4.385, 4.335, 4.259], "(0/-1)_between_different_centres_above_the_valence_band_eV": [4.984, 4.925, 4.881]}}, "run_times": ["HSE06 relaxation and search for lower states of the perfect supercell, in the DFT code (300 atoms): 30 s on one H100.", "HSE06 relaxation and search for lower states, in the DFT code, 3 runs (300 atoms): 33 to 49 s each on one H100.", "HSE06 relaxations and searches for lower states under strain of the perfect supercell, in the DFT code, 4 runs (300 atoms): 50 to 97 s each on one H200.", "HSE06 relaxations and searches for lower states under strain, in the DFT code, 3 runs (300 atoms): 196 to 268 s each on one H100.", "DD-r²SCAN relaxation and search for lower states of the perfect supercell, in the DFT code (300 atoms): 43 s on one H200.", "DD-r²SCAN relaxation and search for lower states, in the DFT code, 3 runs (300 atoms): 47 to 65 s each on one H100.", "r²SCAN relaxation and search for lower states of the perfect supercell, in the DFT code (300 atoms): 66 s on 16 vCPUs (AMD EPYC).", "r²SCAN relaxation and search for lower states, in the DFT code, 3 runs (300 atoms): 173 to 269 s each on 16 vCPUs (AMD EPYC 9755, Intel Xeon 6975P-C)."]}